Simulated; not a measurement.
{"formula": "Mn7Al12", "space_group": "P-1", "property": "Bader charges", "method": {"name": "r²SCAN, with Bader's analysis of the density", "program": "our DFT code", "known_error": "In our tests on over 100 crystals, our DFT code's and VASP's mean charges of an element differed by 0.01 e in the median, and by about 0.3 e at most, in perchlorates, where our DFT code's match a calculation with all the electrons."}, "notes": ["Sites are numbered by element in the order of the structure's list, and are given only where an element's atoms differ by 0.05 e or more.", "A Bader charge is not an oxidation state: in a salt it's usually smaller, and in an alloy it also counts how the atoms share the space.", "Our own script averages the atoms' charges, and gives any maximum of the density on a bond between two like atoms of a non-metal or metalloid to those atoms.", "Electrons between the atoms, as in an electride, count as an atom's unless the density has a maximum there.", "The remaining notes are on the crystal's structure and ground state.", "A non-collinear magnetic order, of which none was calculated, may be lower.", "r²SCAN can give a metal moments that are too large, or that the real one lacks, and can choose the wrong order.", "r²SCAN's large moments on Mn made several metals' volumes over 5% too large in our tests."], "structure": {"cell": {"a": 4.931, "b": 6.551, "c": 8.937, "alpha": 87.98, "beta": 74.37, "gamma": 83.13}, "sites": [["Mn", "1a", 0, 0, 0], ["Mn", "2i", 0.1355, 0.1577, 0.4191], ["Mn", "2i", 0.1725, 0.4729, 0.5912], ["Mn", "2i", 0.2228, 0.3437, 0.8804], ["Al", "2i", -0.0061, 0.7028, 0.8262], ["Al", "2i", 0.0443, 0.1178, 0.7093], ["Al", "2i", 0.3128, 0.663, 0.0364], ["Al", "2i", 0.4036, 0.8133, 0.4693], ["Al", "2i", 0.407, 0.4504, 0.2969], ["Al", "2i", 0.483, 0.0187, 0.1627]], "relaxed_in": "r²SCAN", "starting_structure": "a guess, made by putting other elements into another crystal's structure, and relaxing or resizing it with learned potentials"}, "values": {"mean_charges_e": {"Mn": -1.21, "Al": 0.71}, "charges_of_unlike_sites_e": {"Mn1": -1.36, "Mn2": -1.65, "Mn3": -0.66, "Mn4": -1.25, "Al1": 0.82, "Al2": 0.79, "Al3": 0.56, "Al4": 0.79, "Al5": 0.71, "Al6": 0.56}, "mean_basin_volumes_Å3": {"Mn": 18.4, "Al": 12.3}}, "ground_state": {"method": "r²SCAN", "program": "our DFT code", "energy_above_hull_meV_per_atom": 57, "magnetic_order": "antiferromagnetic"}, "run_times": {"this_property": ["Our DFT code, r²SCAN single point with Bader charges (38 atoms, 240 k-points, spin-polarised): 5.8 min on 16 vCPUs (AMD EPYC)."]}}